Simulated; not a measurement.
{"material": "P6₃/mmc SrCuAs(10-10) on Pm-3m SrZrO₃(100)", "family": "junctions of semiconductors and insulators", "design": {"substrate": "SrZrO3 Pm-3m", "film": "SrCuAs", "fit": 1}, "method": "One abrupt interface between two stoichiometric slabs in vacuum, at 0 K, with the film strained to the substrate. Indices are on the axes of each space group's standard setting. Each crystal was relaxed beforehand in r²SCAN+rVV10 in VASP. The learned potential PET-MAD ranked its faces and endings, and with D3 chose the arrangement, and but for magnetic metals and some other magnets set the film's thinning and inner displacements and each slab's far face, which DFT holds as they are. r²SCAN+rVV10 in our DFT code (PAW, 480 eV, dipole correction) relaxed up to 6 Å on each side of the interface, and the same atoms of each slab alone, for up to three pairs of endings. The values are those of the pair with the highest work of separation less the cost of its two cuts, which is the potential's less what the bare slabs gain in DFT. Band edges are those of the unstrained bulk crystals in HSE06, plus any spin–orbit shift from r²SCAN in VASP, lined up by the atoms' potentials in each slab's middle, and followed to the interface along any field there.", "check_against_measurements": {"summary": "The valence offsets were compared with published measurements on 103 pairs, whatever face was measured, and the conduction offsets on 40, many of them derived from measured gaps. They were 0.91 and 0.93 eV off (root mean square). Half of the valence offsets were within 0.38 eV, but 19 missed by over 1 eV, and the worst by 3.9 eV. Sorted afterwards, those with a face that is said to be made neutral by a partly filled plane, or with a warning of a field, did no better than predicting no change, and those with a gap of over 6 eV were about 1.2 eV off. The work and the dipole are unchecked. About a fifth of the library was added after this comparison: most of its magnets, ordered alloys and semimetals, every crystal of over 24 atoms, and those with Pr, Nd or a noble gas.", "properties": {"valence offset": {"bar": "missed, with a mean error in a change of 0.92 eV, against a bar of 0.35 and 1.76 for predicting no change", "least_change_taken_as_resolved": "0.95 eV"}, "conduction offset": {"bar": "missed, with a mean error in a change of 0.70 eV, against a bar of 0.35 and 1.42 for predicting no change", "least_change_taken_as_resolved": "0.95 eV"}}}, "warnings": ["Nothing tests how far the two crystals would react in time, or whether this interface could be grown. Other faces, endings or oxygen contents can give very different values."], "substrate": {"formula": "SrZrO3", "space_group": "Pm-3m", "lattice_lengths_A": [4.14, 4.14, 4.14], "face": "(100)", "cells_in_the_ending": 1, "outer_planes_before_relaxing": "ZrO₂, SrO at 2.1 Å", "on_the_relaxed_bare_face": "each element's outermost atom lies at a depth of 0.0 Å for O, 0.4 Å for Zr and 2.2 Å for Sr", "hse06_gap_eV": 4.85, "r2scan_rvv10_gap_without_spin_orbit_coupling_eV": 3.9, "spin_orbit_coupling_included": true, "bare_ionisation_energy_eV": 6.02, "bare_electron_affinity_eV": 1.17}, "film": {"formula": "SrCuAs", "space_group": "P6_3/mmc", "lattice_lengths_A": [4.242, 4.242, 8.512], "face": "(10-10)", "cells_in_the_ending": 1, "outer_planes_before_relaxing": "Cu, As at 1.2 Å, Sr₂ at 2.4 Å", "on_the_relaxed_bare_face": "each element's outermost atom lies at a depth of 0.0 Å for Cu, 0.9 Å for As and 2.1 Å for Sr", "note": "The lattice lengths are the unstrained crystal's, and the bare levels the strained film's.", "hse06_gap_eV": 0.52, "r2scan_rvv10_gap_without_spin_orbit_coupling_eV": 0.11, "spin_orbit_coupling_included": true, "bare_ionisation_energy_eV": 3.43, "bare_electron_affinity_eV": 2.9}, "fit": "1 cell of SrCuAs(10-10) on 2 of SrZrO₃(100), with [1-210] along [010], in 34.3 Å² and 86 atoms; the film is strained by −2.4% and −2.7% in the plane and +1.3% along its normal", "values": {"valence_offset_eV": 3.65, "conduction_offset_eV": -0.68, "work_of_separation_J_per_m2": 1.09, "shortest_distance_across_A": 2.02, "interface_dipole_eV": 1.06, "alignment": "straddling (type I), with the lower conduction edge in SrCuAs and the higher valence edge in SrCuAs"}, "standard_errors": {"work_of_separation_J_per_m2": 0.01, "valence_offset_eV": 0.12, "conduction_offset_eV": 0.12, "interface_dipole_eV": 0.23, "shortest_distance_across_A": 0.06}, "definitions": {"valence_offset_eV": "The film's valence edge less the substrate's.", "conduction_offset_eV": "The film's conduction edge less the substrate's.", "work_of_separation_J_per_m2": "The energy to part the interface into two relaxed slabs, with the film still strained.", "shortest_distance_across_A": "The shortest distance between an atom of the substrate and one of the film.", "interface_dipole_eV": "How far joining raises the film's levels against the substrate's, from where a common vacuum level puts them.", "standard_errors": "Rough allowances for tied endings, a field in a slab, charge in r²SCAN's bands or a semimetal's gap on the k-mesh. They aren't statistical, and leave out the method's own error."}, "search": ["the learned potential PET-MAD, with D3's dispersion, relaxed 32 placings of 2 pairs of endings, and has a work of separation of 1.21 J/m² for this one", "SrZrO₃ ends, before relaxing and in one cell of its face, in ZrO₂, SrO at 2.1 Å", "SrCuAs ends, before relaxing and in one cell of its face, in Cu, As at 1.2 Å, Sr₂ at 2.4 Å"], "other_endings": ["in the same DFT with SrZrO₃ ending in SrO, ZrO₂ at 2.1 Å, which ranks 0.00 J/m² behind: valence offset +3.40 eV, conduction offset −0.93 eV, dipole +1.53 eV and work of separation 1.08 J/m², with a bare ionisation energy of 5.30 eV for SrZrO₃ and Cu–O nearest across (its joined cell's furthest atom, of O, moved 0.65 Å)", "another pair of endings ties with the first, in this ranking or in the potential's alone, so its values could have come first"], "bonding": "shortest distance across 2.02 Å (Cu–O, the film's atom first); contacts within 1.17 times their covalent radii and 0.7 Å of both atoms' shortest: Cu–O 2.9 per nm² at 2.02 Å, As–Zr 5.8 per nm² at 2.99–3.39 Å, Sr–O 2.9 per nm² at 3.00 Å", "structure": {"cell_A": [[4.14, 0.0, 0.0], [0.0, 8.28, 0.0], [0.0, 0.0, 56.0]], "symbols": "Sr O Zr O O Sr O Zr O O Sr O Zr O O Sr O Zr O O Sr O Zr O O Sr O Zr O O Sr O Zr O O Sr O Zr O O Sr O Zr O O Sr O Zr O O Cu As Sr Sr Cu As Cu As Sr Sr Cu As Cu As Sr Sr Cu As Cu As Sr Sr Cu As Cu As Sr Sr Cu As Cu As Sr Sr As Cu", "substrate_atoms": 50, "positions_from_the_learned_potential_A": [[0.01, 0.01, 6.93], [2.05, 2.05, 6.62], [2.07, 2.07, 8.65], [4.14, 2.06, 8.7], [2.07, 8.28, 8.7], [4.14, 8.28, 10.84], [2.07, 2.07, 10.78], [2.07, 2.07, 12.83], [0.0, 2.07, 12.83], [2.07, 0.0, 12.83], [0.0, 0.0, 14.9], [2.07, 2.07, 14.9], [2.07, 2.07, 16.97], [0.0, 2.07, 16.97], [2.07, 0.0, 16.97], [0.0, 0.0, 19.04], [2.07, 2.07, 19.04], [2.07, 2.11, 21.11], [4.14, 2.04, 21.21], [2.07, 0.01, 21.21], [0.0, 8.2, 23.01], [2.07, 2.55, 23.24], [2.07, 2.0, 25.15], [0.0, 2.02, 25.58], [2.07, 0.1, 24.44], [0.01, 4.15, 6.93], [2.05, 6.19, 6.62], [2.07, 6.21, 8.65], [4.14, 6.2, 8.7], [2.07, 4.14, 8.7], [4.14, 4.14, 10.84], [2.07, 6.21, 10.78], [2.07, 6.21, 12.83], [0.0, 6.21, 12.83], [2.07, 4.14, 12.83], [0.0, 4.14, 14.9], [2.07, 6.21, 14.9], [2.07, 6.21, 16.97], [0.0, 6.21, 16.97], [2.07, 4.14, 16.97], [0.0, 4.14, 19.04], [2.07, 6.21, 19.04], [2.07, 6.18, 21.08], [4.14, 6.27, 21.13], [2.06, 4.14, 20.83], [0.01, 4.2, 23.25], [2.07, 5.83, 23.13], [2.07, 6.2, 25.12], [0.0, 6.39, 24.92], [2.07, 4.23, 25.47], [2.07, 3.74, 49.38], [0.0, 3.73, 48.48], [2.08, 1.63, 47.21], [2.07, 5.84, 47.21], [4.14, 3.74, 46.02], [0.0, 7.88, 46.03], [2.07, 7.88, 44.75], [2.07, 3.74, 44.78], [4.14, 1.67, 43.53], [4.14, 5.8, 43.54], [2.07, 3.74, 42.3], [2.07, 7.88, 42.3], [4.14, 7.88, 41.05], [4.14, 3.74, 41.05], [2.07, 1.67, 39.81], [2.07, 5.8, 39.81], [4.14, 3.74, 38.58], [4.14, 7.88, 38.57], [2.07, 7.88, 37.32], [2.07, 3.74, 37.33], [4.14, 1.67, 36.09], [4.14, 5.8, 36.09], [2.07, 3.74, 34.86], [2.07, 7.88, 34.85], [4.14, 7.88, 33.6], [4.14, 3.74, 33.61], [2.07, 1.67, 32.38], [2.07, 5.8, 32.38], [4.14, 3.7, 31.14], [4.14, 7.89, 31.15], [2.07, 7.92, 29.95], [2.07, 3.71, 29.89], [4.14, 1.8, 28.46], [0.0, 5.77, 28.77], [2.07, 7.9, 27.56], [4.14, 7.72, 26.48]], "relaxed_positions_A": [[0.01, 0.01, 6.93], [2.05, 2.05, 6.62], [2.07, 2.07, 8.65], [4.14, 2.06, 8.7], [2.07, 8.28, 8.7], [4.14, 8.28, 10.84], [2.07, 2.07, 10.78], [2.07, 2.07, 12.83], [0.0, 2.07, 12.83], [2.07, 0.0, 12.83], [0.0, 0.0, 14.9], [2.07, 2.07, 14.9], [2.07, 2.07, 16.97], [0.0, 2.07, 16.97], [2.07, 0.0, 16.97], [0.0, 0.0, 19.04], [2.07, 2.07, 19.04], [2.07, 2.11, 21.12], [4.14, 2.03, 21.21], [2.07, 0.02, 21.2], [0.0, 8.2, 23.0], [2.07, 2.54, 23.23], [2.07, 2.0, 25.16], [-0.0, 2.03, 25.56], [2.07, 0.1, 24.44], [0.01, 4.15, 6.93], [2.05, 6.19, 6.62], [2.07, 6.21, 8.65], [4.14, 6.2, 8.7], [2.07, 4.14, 8.7], [4.14, 4.14, 10.84], [2.07, 6.21, 10.78], [2.07, 6.21, 12.83], [0.0, 6.21, 12.83], [2.07, 4.14, 12.83], [0.0, 4.14, 14.9], [2.07, 6.21, 14.9], [2.07, 6.21, 16.97], [0.0, 6.21, 16.97], [2.07, 4.14, 16.97], [0.0, 4.14, 19.04], [2.07, 6.21, 19.04], [2.07, 6.18, 21.09], [4.14, 6.29, 21.11], [2.07, 4.14, 20.82], [0.0, 4.18, 23.32], [2.07, 5.84, 23.13], [2.07, 6.22, 25.13], [-0.0, 6.4, 24.92], [2.07, 4.23, 25.44], [2.07, 3.73, 49.42], [0.0, 3.72, 48.52], [2.08, 1.62, 47.25], [2.07, 5.83, 47.25], [4.14, 3.73, 46.06], [0.0, 7.87, 46.07], [2.07, 7.87, 44.8], [2.07, 3.73, 44.83], [4.14, 1.66, 43.58], [4.14, 5.79, 43.58], [2.07, 3.73, 42.34], [2.07, 7.87, 42.34], [4.14, 7.87, 41.09], [4.14, 3.73, 41.09], [2.07, 1.66, 39.85], [2.07, 5.79, 39.86], [4.14, 3.73, 38.62], [4.14, 7.87, 38.62], [2.07, 7.87, 37.37], [2.07, 3.73, 37.37], [4.14, 1.66, 36.13], [4.14, 5.79, 36.14], [2.07, 3.73, 34.9], [2.07, 7.87, 34.9], [4.14, 7.87, 33.64], [4.14, 3.73, 33.65], [2.07, 1.66, 32.42], [2.07, 5.79, 32.42], [4.14, 3.69, 31.19], [4.14, 7.88, 31.18], [2.07, 7.9, 29.98], [2.07, 3.7, 29.93], [4.14, 1.77, 28.54], [-0.0, 5.75, 28.79], [2.07, 7.91, 27.59], [4.14, 7.66, 26.5]], "largest_force_eV_per_A": 0.032}, "notes_on_the_results": {"warnings": ["In the slab of SrCuAs, the elements' potentials have shifted from the bulk's by amounts that differ by 0.30 eV, and their mean places its edges."]}, "run_times": ["structure search with the learned potential PET-MAD and D3 (86 atoms): 204 s on 16 vCPUs (Intel Xeon).", "r²SCAN+rVV10 potentials and edges of a bulk crystal in our DFT code, 2 runs (5 to 6 atoms): 4 to 8 s each on 16 vCPUs (AMD EPYC).", "HSE06 band edges of a bulk crystal in our DFT code, 2 runs (5 to 6 atoms): 7 to 10 s each on 16 vCPUs (AMD EPYC).", "r²SCAN+rVV10 relaxation of a slab in our DFT code, 5 runs (36 to 86 atoms): 42 to 284 s each on 16 vCPUs (Intel Xeon).", "r²SCAN+rVV10 single point of a slab in our DFT code, 5 runs (36 to 86 atoms): 29 to 461 s each on 16 vCPUs (AMD EPYC, Intel Xeon)."]}